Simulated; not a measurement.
{"subject": "A substitution in water: the Si–O bond of Si–OH at a corner of the cube Si₈O₁₂, whose other corners bear H, attacked in water by OH⁻, with 3 further water molecules", "context": "The cluster is a free molecule that stands for one site of SiO₂, with no lattice to hold it. The etchant is met in TMAH, KOH and ammonia baths. Clusters and etchants are crossed systematically, so this needn't be a workable etch, and one step's rate isn't a film's etch rate.", "cluster_smiles": "O1[SiH]2O[SiH]3O[SiH]4O[SiH]1O[SiH]1O[SiH](O2)O[SiH](O3)O[Si:1]([OH:2])(O4)O1", "etchant_smiles": "[OH-:3]", "numbered_atoms": "1 is the centre, 2 leaves it, and 3 or an atom like it attacks. Protons on N, O, S and halogens are free to move, so the names are of the starting forms.", "total_charge": -1, "method": {"search": "A learned potential (OrbMol-v2), with a correction for the solvent that we fitted to DFT, searched at random for the complexes, intermediates and saddles, with protons passing directly or by way of the other molecules. It kept only paths on which the named etchant breaks the named bond, though a water may bind the centre too, and which leave the cluster's other bonds whole. So an attack by another of the molecules, on another bond or on a capping group may be faster. Most of that search ran on a quicker network that we taught to copy the potential, which then refined the lowest. All structures are closed shells, so no path by way of radicals, or of the solid's own electrons and holes, was searched.", "structures_and_vibrations": "B3LYP-D4 in PySCF, in a C-PCM continuum of water with SMD's radii (but at least 2 Å for metals), then converged the lowest candidates, followed each saddle downhill to both its ends by relaxations in short steps, and gave the vibrations, by differences of its forces. Its basis is def2-SVP on H to F, and def2-TZVP on heavier atoms without the main groups' f functions, with diffuse functions on N, chalcogens and halogens. Every structure, vibration and energy here is from DFT or beyond. ", "energies": "Final energies are single points by PySCF, in the def2-TZVPD basis with density fitting, in SMD's continuum of water at 25 °C, with SMD18's radii for Br and I and at least 2 Å for each metal. Elements past Kr have def2's scalar-relativistic core potentials, and there is no other relativity, no spin–orbit coupling and no counterpoise correction. The second continuum is C-PCM, with 1.2 times the van der Waals radii (1.32 Å for H, and at least 2.4 Å for metals) and no surface tensions. The values in a vacuum are on the same structures. There most ions with two or more negative charges don't bind their last electrons, which only the basis holds in.", "charges_and_bond_orders": "Charges, Wiberg's bond orders (both in intrinsic atomic orbitals) and frontier levels are ωB97M-V's in SMD. Atoms are numbered by their lines in that point's own structure, and angles are in degrees.", "free_energies": "A free energy adds to each method's energy the zero-point and thermal terms of a rigid rotor and harmonic oscillator, with Grimme's free-rotor entropy for soft modes, at 1 mol/L. Each state is the lowest arrangement that was found for it, with no symmetry number or entropy of conformers, so values are for one bond. Changes of conformer and of hydrogen bonds, the moves of protons away from an intermediate's centre or within the reactants' and products' complexes, and a metal's uptake of water are all taken to be fast.", "barriers_and_rates": "The barrier is the largest rise in free energy along the path, from the separate reactants, their complex, or any intermediate that is reached before that rise's top. B3LYP-D4, with estimated thermal terms, judges which minima off the path are so reached. But where such a minimum seemed deep enough to raise the barrier, and its way in lay within about 30 kJ/mol of that top, ωB97M-V at 25 °C settles it for all methods. Every method's barrier is along the path that is lowest by ωB97M-V, which needn't be its own lowest. Rates are Eyring's, with no tunnelling or recrossing. The continuum is that of pure water at 25 °C at every temperature, which is a rough stand-in for a hot or concentrated bath, and its own entropy is counted in the energy. Bringing molecules together costs a gas's entropy here, so a barrier from the separate reactants probably grows too fast with temperature, by roughly 15 kJ/mol in 100 K, and these rates give no reliable activation energy."}, "known_errors": "These calculations missed their check against measurements, in every method. On 31 measured rates of molecules in water, ωB97M-V's barriers are 13 kJ/mol (17%) off on average, which is over a hundredfold in rate. It orders 49 of 53 clearly different pairs of molecules' rates rightly, but its differences are about as far off as the measured ones are large. Against 19 etch rates of Si, Ge and their compounds, each taken as one site's barrier, it's 27 kJ/mol (30%) off, and orders only 16 of 21 clear pairs rightly, so it doesn't predict selectivities. Its 22 activation energies are 30 kJ/mol (51%) too low on average. No molecule tested an oxidation, fluoride's attack on Si, or any bond of Si or Ge but Si–O, and nothing tested HfO₂, ZrO₂, a low-k film or any III–V compound but AlN. For Si–O bonds, ωB97M-V's barriers are 13 kJ/mol (19%) too high on average for four methylsiloxanes with H₃O⁺ and OH⁻, but 30 (30%) too low against six etch rates of silica. Water's own path also runs in such a bath, so a barrier above water's doesn't mean that this etchant slows the step. In our own tests, three new searches in place of the one, with an earlier and less thorough way of following them up, moved 102 barriers by 4 kJ/mol (6%) on average, 13 of them by over 10, and by at most 26. Converging and vibrating the structures again in a triple-zeta basis on every atom moved 21 smaller cases' barriers by 1.2 kJ/mol (1.4%) on average, and by at most 4. The forces leave out the grid's response. Adding it, on a finer grid, moved 34 structures' free energies by 0.3 kJ/mol on average (0.4% of a typical barrier), and by at most 3.", "separate_reactants": {"about": "The zero of every level is the cluster alone at 1 mol/L, and the etchant together with its waters at 1 mol/L, each in the continuum.", "cluster": {"centre": "Si2", "centre's_charge": 1.97, "centre's_neighbours": [{"atoms": "Si2–O1", "group": "OH, which leaves", "length_ang": 1.62, "bond_order": 0.79, "charge": -0.9, "hydrogen_bonds_accepted": 0}, {"atoms": "Si2–O3", "group": "O(Si)", "length_ang": 1.626, "bond_order": 0.71, "charge": -1.01, "hydrogen_bonds_accepted": 0, "angle_from_the_leaving_atom": 111}, {"atoms": "Si2–O20", "group": "O(Si)", "length_ang": 1.626, "bond_order": 0.71, "charge": -1.01, "hydrogen_bonds_accepted": 0, "angle_from_the_leaving_atom": 111}, {"atoms": "Si2–O21", "group": "O(Si)", "length_ang": 1.622, "bond_order": 0.72, "charge": -1.01, "hydrogen_bonds_accepted": 0, "angle_from_the_leaving_atom": 106}], "highest_filled_eV": -11.339, "lowest_empty_eV": 0.742}, "etchant_with_its_waters": {"molecules": "OH⁻ + 3 H₂O", "highest_filled_eV": -9.85}}, "mechanism": "associative: the centre takes a new group, and the bond breaks afterwards", "lowest_path_found": [{"point": "the reactants' complex", "molecules": "Si₈H₇O₁₃⁻ + 4 H₂O", "free_energy_at_25_C_kJ_per_mol": {"ωB97M-V": -19.2, "PBE0-D3(BJ)": -16.8, "r²SCAN-D4": -21.0, "LC-ωPBE-D3(BJ)": -14.0, "ωB97M-V in C-PCM": -19.6}, "energy_without_thermal_terms_by_ωB97M-V_kJ_per_mol": -91.3, "centre": "Si18", "centre's_charge": 1.89, "centre's_neighbours": [{"atoms": "Si18–O19", "group": "O, which leaves", "length_ang": 1.571, "bond_order": 1.01, "charge": -1.08, "hydrogen_bonds_accepted": 2}, {"atoms": "Si18–O17", "group": "O(Si)", "length_ang": 1.647, "bond_order": 0.66, "charge": -1.01, "hydrogen_bonds_accepted": 0, "angle_from_the_leaving_atom": 112}, {"atoms": "Si18–O20", "group": "O(Si)", "length_ang": 1.648, "bond_order": 0.66, "charge": -1.01, "hydrogen_bonds_accepted": 0, "angle_from_the_leaving_atom": 112}, {"atoms": "Si18–O21", "group": "O(Si)", "length_ang": 1.653, "bond_order": 0.67, "charge": -1.01, "hydrogen_bonds_accepted": 0, "angle_from_the_leaving_atom": 114}]}, {"point": "saddle 1", "what": "Between the two ends of its descents, Si18–O22 forms and H33 moves from O22 to O19.", "unstable_mode_per_cm": "192i", "that_mode_mostly_changes": ["Si18–O22"], "free_energy_at_25_C_kJ_per_mol": {"ωB97M-V": 46.1, "PBE0-D3(BJ)": 52.1, "r²SCAN-D4": 43.6, "LC-ωPBE-D3(BJ)": 53.7, "ωB97M-V in C-PCM": 44.4}, "energy_without_thermal_terms_by_ωB97M-V_kJ_per_mol": -26.5, "centre": "Si18", "centre's_charge": 1.91, "centre's_neighbours": [{"atoms": "Si18–O19", "group": "OH, which leaves", "length_ang": 1.637, "bond_order": 0.77, "charge": -0.9, "hydrogen_bonds_accepted": 0}, {"atoms": "Si18–O17", "group": "O(Si)", "length_ang": 1.635, "bond_order": 0.69, "charge": -1.0, "hydrogen_bonds_accepted": 0, "angle_from_the_leaving_atom": 118}, {"atoms": "Si18–O20", "group": "O(Si)", "length_ang": 1.633, "bond_order": 0.69, "charge": -1.0, "hydrogen_bonds_accepted": 0, "angle_from_the_leaving_atom": 117}, {"atoms": "Si18–O21", "group": "O(Si)", "length_ang": 1.668, "bond_order": 0.64, "charge": -1.01, "hydrogen_bonds_accepted": 0, "angle_from_the_leaving_atom": 98}, {"atoms": "Si18–O22", "group": "OH", "length_ang": 2.445, "bond_order": 0.19, "charge": -0.91, "hydrogen_bonds_accepted": 2, "angle_from_the_leaving_atom": 77}]}, {"point": "intermediate 1", "what": "an adduct", "molecules": "Si₈H₉O₁₄⁻ + 3 H₂O", "free_energy_at_25_C_kJ_per_mol": {"ωB97M-V": 5.5, "PBE0-D3(BJ)": 14.0, "r²SCAN-D4": 8.1, "LC-ωPBE-D3(BJ)": 10.6, "ωB97M-V in C-PCM": 4.3}, "energy_without_thermal_terms_by_ωB97M-V_kJ_per_mol": -74.6, "centre": "Si18", "centre's_charge": 1.87, "centre's_neighbours": [{"atoms": "Si18–O19", "group": "OH, which leaves", "length_ang": 1.692, "bond_order": 0.69, "charge": -0.88, "hydrogen_bonds_accepted": 1}, {"atoms": "Si18–O17", "group": "O(Si)", "length_ang": 1.678, "bond_order": 0.64, "charge": -1.01, "hydrogen_bonds_accepted": 0, "angle_from_the_leaving_atom": 119}, {"atoms": "Si18–O20", "group": "O(Si)", "length_ang": 1.764, "bond_order": 0.54, "charge": -1.02, "hydrogen_bonds_accepted": 0, "angle_from_the_leaving_atom": 89}, {"atoms": "Si18–O21", "group": "O(Si)", "length_ang": 1.673, "bond_order": 0.63, "charge": -1.01, "hydrogen_bonds_accepted": 0, "angle_from_the_leaving_atom": 124}, {"atoms": "Si18–O25", "group": "OH", "length_ang": 1.784, "bond_order": 0.53, "charge": -0.85, "hydrogen_bonds_accepted": 2, "angle_from_the_leaving_atom": 88}]}, {"point": "saddle 2", "what": "Between the two ends of its descents, Si18–O19 breaks and H40 moves from O22 to O19.", "unstable_mode_per_cm": "189i", "that_mode_mostly_changes": ["Si18–O19"], "free_energy_at_25_C_kJ_per_mol": {"ωB97M-V": 45.7, "PBE0-D3(BJ)": 52.1, "r²SCAN-D4": 43.3, "LC-ωPBE-D3(BJ)": 53.8, "ωB97M-V in C-PCM": 43.2}, "energy_without_thermal_terms_by_ωB97M-V_kJ_per_mol": -25.6, "centre": "Si18", "centre's_charge": 1.91, "centre's_neighbours": [{"atoms": "Si18–O19", "group": "OH, which leaves", "length_ang": 2.45, "bond_order": 0.19, "charge": -0.91, "hydrogen_bonds_accepted": 2}, {"atoms": "Si18–O17", "group": "O(Si)", "length_ang": 1.635, "bond_order": 0.69, "charge": -1.0, "hydrogen_bonds_accepted": 0, "angle_from_the_leaving_atom": 82}, {"atoms": "Si18–O20", "group": "O(Si)", "length_ang": 1.635, "bond_order": 0.69, "charge": -1.0, "hydrogen_bonds_accepted": 0, "angle_from_the_leaving_atom": 80}, {"atoms": "Si18–O21", "group": "O(Si)", "length_ang": 1.667, "bond_order": 0.64, "charge": -1.01, "hydrogen_bonds_accepted": 0, "angle_from_the_leaving_atom": 175}, {"atoms": "Si18–O22", "group": "OH", "length_ang": 1.637, "bond_order": 0.78, "charge": -0.91, "hydrogen_bonds_accepted": 0, "angle_from_the_leaving_atom": 77}]}, {"point": "the products' complex", "molecules": "Si₈H₇O₁₃⁻ + 4 H₂O", "free_energy_at_25_C_kJ_per_mol": {"ωB97M-V": -19.0, "PBE0-D3(BJ)": -16.3, "r²SCAN-D4": -20.9, "LC-ωPBE-D3(BJ)": -13.4, "ωB97M-V in C-PCM": -19.8}, "energy_without_thermal_terms_by_ωB97M-V_kJ_per_mol": -91.7, "centre": "Si18", "centre's_charge": 1.89, "centre's_neighbours": [{"atoms": "Si18–O19", "group": "OH₂, which leaves", "length_ang": 3.55, "bond_order": 0, "charge": -0.82, "hydrogen_bonds_accepted": 1}, {"atoms": "Si18–O17", "group": "O(Si)", "length_ang": 1.647, "bond_order": 0.66, "charge": -1.01, "hydrogen_bonds_accepted": 0}, {"atoms": "Si18–O20", "group": "O(Si)", "length_ang": 1.653, "bond_order": 0.67, "charge": -1.01, "hydrogen_bonds_accepted": 0}, {"atoms": "Si18–O21", "group": "O(Si)", "length_ang": 1.647, "bond_order": 0.66, "charge": -1.01, "hydrogen_bonds_accepted": 0}, {"atoms": "Si18–O22", "group": "O", "length_ang": 1.572, "bond_order": 1.01, "charge": -1.09, "hydrogen_bonds_accepted": 2}]}], "barrier": {"at_25_C_kJ_per_mol": {"ωB97M-V": 65.3, "PBE0-D3(BJ)": 68.9, "r²SCAN-D4": 64.6, "LC-ωPBE-D3(BJ)": 67.8, "ωB97M-V in C-PCM": 64.0}, "range_over_the_methods_kJ_per_mol": 4.9, "that_range_as_percent_of_ωB97M-V's_barrier": 8, "by_ωB97M-V_it_runs": "from the reactants' complex to saddle 1", "its_parts_by_ωB97M-V_kJ_per_mol": {"energy_in_a_vacuum": 44.0, "the_continuum": 20.8, "zero_point_energy": -3.6, "thermal_enthalpy": -3.1, "minus_T_times_entropy": 7.1}, "the_same_rise_by_the_structures'_B3LYP-D4_kJ_per_mol": 76.2}, "rates": [{"celsius": 25, "barrier_by_ωB97M-V_kJ_per_mol": 65.3, "log10_of_the_rate_per_second_with_1_mol_per_L_of_etchant": {"ωB97M-V": 1.4, "PBE0-D3(BJ)": 0.7, "r²SCAN-D4": 1.5, "LC-ωPBE-D3(BJ)": 0.9, "ωB97M-V in C-PCM": 1.6}, "log10_of_the_dilute_rate_constant_from_the_separate_reactants_by_ωB97M-V_L_per_mol_s": 4.7}, {"celsius": 80, "barrier_by_ωB97M-V_kJ_per_mol": 66.3, "log10_of_the_rate_per_second_with_1_mol_per_L_of_etchant": {"ωB97M-V": 3.1, "PBE0-D3(BJ)": 2.5, "r²SCAN-D4": 3.2, "LC-ωPBE-D3(BJ)": 2.7, "ωB97M-V in C-PCM": 3.2}}], "other_saddles_or_held_points": {"about": "These are the structures' own B3LYP-D4 energies, with no thermal terms, above the reactants' complex. None is on the paths above.", "list": [{"between": ["intermediate 1", "an adduct"], "is_a_saddle": true, "energy_kJ_per_mol": 90.4, "changing_bonds_ang": ["O–H 1.04", "O–H 1.50", "O–H 1.16", "O–H 1.28"]}, {"between": ["the reactants' complex", "an adduct"], "is_a_saddle": true, "energy_kJ_per_mol": 95.2, "changing_bonds_ang": ["Si–O 2.32"]}]}, "starts_in_the_search": 11687, "series": ["Si–OH on a siloxane cage, in which what changes is the cage", "Si–OH at a corner of the cube Si₈O₁₂, whose other corners bear H with each etchant"], "structures_ang": {"the separate cluster": ["O -2.585 -3.057 -1.117", "Si -1.547 -1.897 -0.668", "O -1.271 -1.941 0.934", "Si -0.601 -1.269 2.260", "O 1.021 -1.266 2.093", "Si 2.337 -0.847 1.224", "O 2.424 0.780 1.140", "Si 1.728 2.200 0.742", "O 0.303 2.332 1.523", "Si -1.209 1.779 1.781", "O -1.126 0.269 2.392", "O -2.009 1.737 0.360", "Si -2.156 1.140 -1.150", "O -0.839 1.555 -2.018", "Si 0.783 1.553 -2.188", "O 1.457 2.229 -0.866", "O 1.303 0.013 -2.320", "Si 1.389 -1.495 -1.704", "O 2.191 -1.449 -0.285", "O -0.125 -2.044 -1.441", "O -2.243 -0.487 -1.066", "H -2.368 -3.989 -0.963", "H -0.978 -2.028 3.448", "H 3.540 -1.378 1.857", "H 2.606 3.305 1.117", "H -1.906 2.657 2.717", "H -3.359 1.670 -1.784", "H 1.159 2.307 -3.380", "H 2.081 -2.377 -2.639"], "the reactants' complex": ["O 3.254 -1.647 -1.759", "Si 2.846 -2.925 -0.831", "O 1.256 -3.235 -1.010", "Si -0.300 -2.758 -0.880", "O -0.538 -1.452 -1.824", "Si -0.123 0.093 -2.170", "O 1.457 0.121 -2.596", "Si 3.007 -0.077 -2.133", "O 3.308 0.840 -0.821", "Si 2.991 1.248 0.729", "O 3.183 -0.078 1.665", "Si 2.852 -1.629 2.032", "O 3.154 -2.567 0.729", "O 1.279 -1.774 2.435", "Si -0.261 -1.454 1.976", "O -0.612 -2.376 0.672", "O -0.393 0.110 1.602", "Si -0.138 1.464 0.701", "O -1.073 2.653 1.125", "O -0.352 1.026 -0.873", "O 1.473 1.802 0.857", "O -3.225 1.821 2.439", "O -2.709 3.534 -0.738", "O -3.695 1.205 -1.756", "O -3.730 -0.283 0.624", "H 3.626 -4.094 -1.233", "H -1.181 -3.842 -1.308", "H -0.922 0.561 -3.300", "H 3.901 0.309 -3.222", "H 3.937 2.278 1.156", "H 3.688 -2.064 3.149", "H -1.164 -1.808 3.070", "H -3.564 0.410 1.301", "H -2.181 4.033 -1.378", "H -2.053 3.222 -0.040", "H -3.347 2.077 -1.435", "H -2.388 2.152 1.995", "H -4.604 1.387 -2.035", "H -3.718 0.208 -0.228", "H -2.940 1.507 3.310"], "saddle 1": ["O 2.466 0.819 -2.829", "Si 1.703 2.259 -2.790", "O 0.094 2.013 -2.705", "Si -1.157 1.314 -1.918", "O -0.896 -0.291 -1.835", "Si -0.020 -1.531 -1.233", "O 1.484 -1.459 -1.874", "Si 2.843 -0.584 -2.083", "O 3.510 -0.255 -0.635", "Si 3.322 0.342 0.879", "O 3.094 1.960 0.760", "Si 2.268 3.223 0.152", "O 2.191 3.087 -1.473", "O 0.753 3.228 0.759", "Si -0.573 2.303 1.023", "O -1.246 1.940 -0.418", "O -0.129 0.947 1.786", "Si 0.420 -0.593 1.748", "O 0.440 -1.445 3.146", "O 0.064 -1.404 0.376", "O 2.064 -0.356 1.600", "O -1.945 -1.092 2.119", "O -2.138 -3.650 1.739", "O -3.603 -0.411 0.249", "O -3.592 -3.072 -0.597", "H 2.022 3.019 -3.996", "H -2.397 1.579 -2.645", "H -0.632 -2.800 -1.617", "H 3.789 -1.333 -2.907", "H 4.551 0.097 1.634", "H 2.938 4.473 0.504", "H -1.525 3.061 1.832", "H -0.465 -1.730 3.362", "H -2.289 -0.682 2.925", "H -2.060 -2.653 1.947", "H -1.233 -3.937 1.548", "H -4.442 -0.234 0.699", "H -2.945 -0.642 1.002", "H -3.662 -2.108 -0.404", "H -3.070 -3.402 0.170"], "intermediate 1": ["O -3.114 0.131 -2.206", "Si -2.582 -1.288 -2.806", "O -2.745 -2.449 -1.673", "Si -2.533 -2.874 -0.107", "O -3.007 -1.645 0.847", "Si -2.541 -0.186 1.463", "O -2.907 0.945 0.323", "Si -2.791 1.405 -1.231", "O -1.275 1.928 -1.542", "Si 0.293 1.643 -1.159", "O 0.847 0.437 -2.128", "Si 0.548 -1.060 -2.705", "O -1.006 -1.144 -3.201", "O 0.796 -2.159 -1.535", "Si 0.593 -2.690 0.003", "O -0.958 -3.201 0.148", "O 0.940 -1.525 1.050", "Si 0.721 0.060 1.554", "O 0.905 0.427 3.195", "O -0.999 -0.201 1.843", "O 0.399 1.209 0.381", "O 1.782 3.062 3.664", "O 3.240 2.987 1.239", "O 3.757 -0.129 -0.987", "O 2.458 0.412 1.345", "H -3.357 -1.644 -3.992", "H -3.333 -4.064 0.176", "H -3.394 0.085 2.627", "H -3.746 2.476 -1.511", "H 1.065 2.855 -1.442", "H 1.434 -1.328 -3.836", "H 1.469 -3.844 0.220", "H 0.072 0.313 3.676", "H 3.192 0.247 -1.677", "H 2.944 2.037 1.215", "H 3.011 -0.024 2.008", "H 2.789 3.412 0.494", "H 3.262 0.047 -0.146", "H 1.458 2.140 3.565", "H 2.313 3.195 2.849"], "saddle 2": ["O -2.109 0.389 -3.267", "Si -1.414 -1.040 -3.632", "O -1.493 -2.020 -2.331", "Si -1.205 -2.212 -0.733", "O -1.885 -0.972 0.075", "Si -1.856 0.612 0.473", "O -2.271 1.481 -0.849", "Si -2.046 1.791 -2.432", "O -0.584 2.474 -2.651", "Si 1.012 2.420 -2.282", "O 1.684 1.185 -3.121", "Si 1.663 -0.379 -3.571", "O 0.149 -0.790 -4.024", "O 2.111 -1.314 -2.310", "Si 1.878 -1.548 -0.706", "O 0.405 -2.214 -0.489", "O 1.959 -0.119 0.046", "Si 1.224 1.215 0.642", "O 1.348 -0.069 2.724", "O -0.367 1.018 0.959", "O 1.201 2.206 -0.698", "O 2.075 2.191 1.642", "O -0.178 -2.158 2.834", "O 0.045 1.286 4.508", "O -2.019 -0.597 4.236", "H -2.113 -1.656 -4.757", "H -1.781 -3.476 -0.284", "H -2.826 0.871 1.533", "H -3.092 2.691 -2.913", "H 1.635 3.672 -2.714", "H 2.580 -0.590 -4.689", "H 2.906 -2.459 -0.206", "H 2.246 -0.393 2.885", "H 0.626 0.755 3.857", "H 0.250 -2.760 3.459", "H -1.380 0.130 4.413", "H 0.456 -1.354 2.767", "H 0.491 1.215 5.364", "H -1.468 -1.241 3.732", "H 2.143 1.760 2.513"], "the products' complex": ["O 2.340 1.816 -2.807", "Si 0.882 2.218 -3.416", "O 0.178 0.882 -4.033", "Si -0.393 -0.625 -3.770", "O 0.801 -1.552 -3.165", "Si 1.915 -1.884 -2.016", "O 2.933 -0.611 -1.898", "Si 3.191 0.984 -1.689", "O 2.694 1.430 -0.204", "Si 1.490 1.392 0.906", "O 0.269 2.342 0.372", "Si -0.827 2.639 -0.797", "O -0.053 2.817 -2.223", "O -1.863 1.387 -0.905", "Si -2.077 -0.213 -1.166", "O -1.623 -0.549 -2.704", "O -1.172 -1.069 -0.140", "Si 0.229 -1.516 0.602", "O -2.598 -2.656 2.421", "O 1.184 -2.143 -0.592", "O 0.970 -0.125 1.081", "O -0.018 -2.505 1.797", "O 0.373 -1.403 4.165", "O -3.132 0.104 2.503", "O -0.789 1.040 3.742", "H 1.045 3.218 -4.468", "H -0.869 -1.190 -5.031", "H 2.673 -3.069 -2.412", "H 4.614 1.278 -1.844", "H 1.998 1.925 2.167", "H -1.561 3.862 -0.484", "H -3.493 -0.539 -1.011", "H -2.651 -3.042 3.307", "H 1.329 -1.344 4.307", "H -0.327 0.183 3.933", "H 0.267 -1.842 3.265", "H -2.975 -0.866 2.474", "H -1.619 -2.640 2.200", "H -1.018 1.398 4.612", "H -2.320 0.465 2.923"]}, "run_times": ["search by a learned potential (OrbMol-v2) plus a model of solvation (40 atoms): 1,376 s on 32 vCPUs (Intel Xeon).", "convergence of saddles, with the descents to their ends, by B3LYP-D4 in C-PCM water, in PySCF, 4 runs (40 atoms): 2,055 to 4,374 s each on 32 vCPUs (AMD EPYC, Intel Xeon).", "relaxation of the lowest candidates by B3LYP-D4 in C-PCM water, in PySCF, 4 runs (29 to 40 atoms): 501 to 2,694 s each on 32 vCPUs (AMD EPYC, Intel Xeon).", "vibrations by B3LYP-D4 in C-PCM water, in PySCF, 17 runs (29 to 40 atoms): 735 to 5,018 s each on 32 vCPUs (AMD EPYC, Intel Xeon).", "search by a learned potential (OrbMol-v2) plus a model of solvation, 2 runs (11 to 29 atoms): 298 to 565 s each on 16 vCPUs (AMD EPYC).", "relaxation of the lowest candidates by B3LYP-D4 in C-PCM water, in PySCF, 2 runs (3 to 11 atoms): 17 to 108 s each on 4 vCPUs (AMD EPYC).", "vibrations by B3LYP-D4 in C-PCM water, in PySCF, 2 runs (3 to 11 atoms): 7 to 101 s each on 4 vCPUs (AMD EPYC).", "search by a learned potential (OrbMol-v2) plus a model of solvation (3 atoms): 10 s on 4 vCPUs (AMD EPYC).", "def2-TZVPD single points in PySCF, in four functionals in SMD water, and in ωB97M-V also in C-PCM and a vacuum, 5 runs (40 atoms): 1,092 to 1,997 s each on 32 vCPUs (Intel Xeon).", "def2-TZVPD single points in PySCF, in four functionals in SMD water, and in ωB97M-V also in C-PCM and a vacuum (29 atoms): 876 s on 16 vCPUs (Intel Xeon).", "def2-TZVPD single points in PySCF, in four functionals in SMD water, and in ωB97M-V also in C-PCM and a vacuum, 2 runs (3 to 11 atoms): 18 to 74 s each on 4 vCPUs (AMD EPYC)."]}